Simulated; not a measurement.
{"formula": "RaAsF", "space_group": "Cmcm", "property": "orbital make-up of the electronic states", "method": {"name": "r²SCAN+rVV10, with Löwdin's projections of the states", "program": "our DFT code", "known_error": "In our tests on 61 crystals, our DFT code and VASP agreed within 0.05 eV on a centre and 1 point on a share nine times in ten, but another choice of orbitals often changes a share by 10 to 60% of itself, and typically moves a centre by 0.1 eV, or by 0.3 for an early metal's d and 0.7 for a metal's p."}, "notes": ["Our DFT code projects the states on free atoms' orbitals, made orthogonal by Löwdin's method, and our own script averages over energy, so counts and shares are approximate.", "A shell's centre is the mean energy of the middle 80% of its filled states, over all its element's atoms, and its marks are the means around their 10% and 90% points. Its count includes its share of the bonds, so a formally empty shell has one too.", "What a shell has below the lowest energy that is counted, as in the 2s bands of N, O and F, is left out, so its count can be short.", "Energies are from the Fermi level, and states are counted down to −12 eV, or −17 for As 4s. A shell may have gaps between its marks, so its centre is a mean and needn't be a level. Weight in a distant band can pull a mark far out, and the centre too.", "Densities of states are of both spins, and are converged to about 5%, except beside narrow peaks and in dips. Those at the Fermi level are averaged over about 0.1 eV, so beside a steep edge they take in its tail.", "The rest of the states lies in shells that aren't named, such as most elements' outer s, or in no orbital, as between the atoms. Most metals' empty p shells aren't projected on, so their neighbours' counts and shares take in part of that weight.", "The empty d shell of Ra is projected on for the shares, and not for the counts.", "The d shell of Ra is wide enough to take in part of the neighbours' states, so its weight at the Fermi level can be too high.", "The values leave out spin–orbit coupling.", "The remaining notes are on the crystal's structure and ground state.", "Nearly all the compounds of Ra from which the hull is built are copies of like elements' compounds, so a missing competing phase is likelier than usual."], "structure": {"cell": {"a": 4.662, "b": 15.078, "c": 4.313}, "sites": [["Ra", "4c", 0, 0.1483, 0.25], ["As", "4c", 0, 0.4569, 0.25], ["F", "4c", 0, 0.7428, 0.25]], "relaxed_in": "r²SCAN+rVV10", "starting_structure": "a guess, made by putting other elements into another crystal's structure, with its cell estimated from like compounds, by learned potentials and a fit to DFT's volumes"}, "values": {"filled_shells": {"As 4s": {"electrons_per_atom": 1.8, "centre_eV": -10.47, "lower_mark_eV": -13.1, "upper_mark_eV": -6.2}, "As 4p": {"electrons_per_atom": 3.8, "centre_eV": -2.38, "lower_mark_eV": -6.0, "upper_mark_eV": -0.6}, "F 2p": {"electrons_per_atom": 5.8, "centre_eV": -5.49, "lower_mark_eV": -6.3, "upper_mark_eV": -5.2}}, "states_at_the_fermi_level_per_eV_per_atom": 0.18, "mean_states_per_eV_per_atom_in_ranges_from_the_fermi_level": {"−1.5 to 0 eV": 0.3, "−0.3 to 0 eV": 0.24, "0 to 0.3 eV": 0.16, "0 to 1.5 eV": 0.11}, "shares_at_the_fermi_level_percent": {"As 4p": 71, "Ra 6d": 16, "As 4s": 6, "F 2p": 1, "the rest": 7}, "states_at_the_fermi_level_per_eV_per_atom_of_its_element": {"Ra 6d": 0.085, "As 4s": 0.031, "As 4p": 0.38, "F 2p": 0.006}}, "ground_state": {"method": "r²SCAN+rVV10", "program": "our DFT code", "energy_above_hull_meV_per_atom": 0, "magnetic_order": "none"}, "notes_on_the_results": {"notes": ["Within 1.5 eV of the Fermi level the density of states, per eV and atom and averaged over about 0.1 eV, is highest (0.40) at −1.30 eV. Within 1.5 eV of the Fermi level it is lowest (0.052) at +1.45 eV."]}, "run_times": {"this_property": ["Our DFT code, r²SCAN+rVV10 single point with density of states, 2 runs (6 atoms, 8×8×8 k-mesh, 15×15×15 k-mesh for the density of states): 36 to 46 s each on 16 vCPUs (Intel Xeon).", "Of these, the runs added for the analysis of the shells (methods run: r²SCAN+rVV10) used 12 vCPU-minutes.", "Of these, the runs added for the analysis of the Fermi level (methods run: r²SCAN+rVV10) used 9.6 vCPU-minutes.", "A calculation may also rest on runs that weren't added for it."]}}